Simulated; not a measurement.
{"material": "I-4 Cu₂ZnGeTe₄(001) on P4/nmm LaCuOSe(100)", "family": "junctions of semiconductors and insulators", "design": {"substrate": "LaCuOSe", "film": "Cu2ZnGeTe4", "fit": 1}, "method": "One abrupt interface between two stoichiometric slabs in vacuum, at 0 K, with the film strained to the substrate. Indices are on the axes of each space group's standard setting. Each crystal was relaxed beforehand in r²SCAN+rVV10 in VASP. The learned potential PET-MAD ranked its faces and endings, and with D3 chose the arrangement, and but for magnetic metals and some other magnets set the film's thinning and inner displacements and each slab's far face, which DFT holds as they are. r²SCAN+rVV10 in our DFT code (PAW, 480 eV, dipole correction) relaxed up to 6 Å on each side of the interface, and the same atoms of each slab alone, for up to three pairs of endings. The values are those of the pair with the highest work of separation less the cost of its two cuts, which is the potential's less what the bare slabs gain in DFT. Band edges are those of the unstrained bulk crystals in HSE06, plus any spin–orbit shift from r²SCAN in VASP, lined up by the atoms' potentials in each slab's middle, and followed to the interface along any field there.", "check_against_measurements": {"summary": "The valence offsets were compared with published measurements on 103 pairs, whatever face was measured, and the conduction offsets on 40, many of them derived from measured gaps. They were 0.91 and 0.93 eV off (root mean square). Half of the valence offsets were within 0.38 eV, but 19 missed by over 1 eV, and the worst by 3.9 eV. Sorted afterwards, those with a face that is said to be made neutral by a partly filled plane, or with a warning of a field, did no better than predicting no change, and those with a gap of over 6 eV were about 1.2 eV off. The work and the dipole are unchecked. About a fifth of the library was added after this comparison: most of its magnets, ordered alloys and semimetals, every crystal of over 24 atoms, and those with Pr, Nd or a noble gas.", "properties": {"valence offset": {"bar": "missed, with a mean error in a change of 0.92 eV, against a bar of 0.35 and 1.76 for predicting no change", "least_change_taken_as_resolved": "0.95 eV"}, "conduction offset": {"bar": "missed, with a mean error in a change of 0.70 eV, against a bar of 0.35 and 1.42 for predicting no change", "least_change_taken_as_resolved": "0.95 eV"}}}, "warnings": ["Spin–orbit coupling may close or invert Cu₂ZnGeTe₄'s gap, which these edges don't allow for, so they may be out by a few tenths of an eV.", "Nothing tests how far the two crystals would react in time, or whether this interface could be grown. Other faces, endings or oxygen contents can give very different values."], "caution": "Some of these results are doubtful; see the notes after them.", "substrate": {"formula": "LaCuOSe", "space_group": "P4/nmm", "lattice_lengths_A": [4.043, 4.043, 8.748], "face": "(100)", "cells_in_the_ending": 1, "outer_planes_before_relaxing": "LaCuOSe, LaCuOSe at 2.0 Å", "on_the_relaxed_bare_face": "each element's outermost atom lies at a depth of 0.0 Å for Se, 0.0 Å for O, 0.2 Å for La and 0.7 Å for Cu", "hse06_gap_eV": 2.62, "r2scan_rvv10_gap_without_spin_orbit_coupling_eV": 1.82, "spin_orbit_coupling_included": true, "bare_ionisation_energy_eV": 4.31, "bare_electron_affinity_eV": 1.68}, "film": {"formula": "Cu2ZnGeTe4", "space_group": "I-4", "lattice_lengths_A": [5.994, 5.994, 11.93], "face": "(001)", "cells_in_the_ending": 2, "outer_planes_before_relaxing": "CuGe, Te₄ at 1.5 Å, Cu₂Zn₂ at 3.0 Å", "on_the_relaxed_bare_face": "each element's outermost atom lies at a depth of 0.0 Å for Ge, 0.0 Å for Te, 0.2 Å for Cu and 1.7 Å for Zn", "note": "The lattice lengths are the unstrained crystal's, and the bare levels the strained film's.", "hse06_gap_eV": 0.39, "r2scan_rvv10_gap_without_spin_orbit_coupling_eV": 0.04, "spin_orbit_coupling_included": true, "bare_ionisation_energy_eV": 5.47, "bare_electron_affinity_eV": 5.08}, "fit": "2 cells of Cu₂ZnGeTe₄(001) on 2 of LaCuOSe(100), with [110] along [010], in 70.7 Å² and 136 atoms; the film is strained by +3.2% and −4.6% in the plane and +1.0% along its normal", "values": {"valence_offset_eV": 0.45, "conduction_offset_eV": -1.78, "work_of_separation_J_per_m2": 0.85, "shortest_distance_across_A": 1.9, "interface_dipole_eV": 1.61, "alignment": "straddling (type I), with the lower conduction edge in Cu₂ZnGeTe₄ and the higher valence edge in Cu₂ZnGeTe₄"}, "standard_errors": {}, "definitions": {"valence_offset_eV": "The film's valence edge less the substrate's.", "conduction_offset_eV": "The film's conduction edge less the substrate's.", "work_of_separation_J_per_m2": "The energy to part the interface into two relaxed slabs, with the film still strained.", "shortest_distance_across_A": "The shortest distance between an atom of the substrate and one of the film.", "interface_dipole_eV": "How far joining raises the film's levels against the substrate's, from where a common vacuum level puts them."}, "search": ["the learned potential PET-MAD, with D3's dispersion, relaxed 32 placings, and has a work of separation of 0.92 J/m² for this one", "LaCuOSe ends, before relaxing and in one cell of its face, in LaCuOSe, LaCuOSe at 2.0 Å", "Cu₂ZnGeTe₄(001) is made neutral by a partly filled outer plane, and ends, before relaxing and in 2 cells of its face, in CuGe, Te₄ at 1.5 Å, Cu₂Zn₂ at 3.0 Å"], "other_endings": [], "bonding": "shortest distance across 1.90 Å (Ge–O, the film's atom first); contacts within 1.17 times their covalent radii and 0.7 Å of both atoms' shortest: Ge–O 1.4 per nm² at 1.90 Å, Cu–O 1.4 per nm² at 2.03 Å, Te–Cu 2.8 per nm² at 2.58–2.62 Å, Te–La 1.4 per nm² at 3.46 Å", "structure": {"cell_A": [[8.085, 0.0, 0.0], [0.0, 8.748, 0.0], [0.0, 0.0, 56.0]], "symbols": "La Cu O Se La Cu O Se La Cu O Se La Cu O Se La Cu O Se La Cu O Se La Cu O Se La Cu O Se La Cu O Se La Cu O Se La Cu O Se La Cu O Se La Cu O Se La Cu O Se La Cu O Se La Cu O Se La Cu O Se La Cu O Se Cu Ge Te Te Te Te Cu Zn Cu Zn Te Te Te Te Cu Ge Cu Ge Te Te Te Te Cu Zn Cu Zn Te Te Te Te Cu Ge Cu Ge Te Te Te Te Cu Zn Cu Zn Te Te Te Te Cu Ge Cu Ge Te Te Te Te Cu Zn Cu Zn Te Te Te Te Cu Ge", "substrate_atoms": 72, "positions_from_the_learned_potential_A": [[2.02, 2.94, 7.77], [0.01, 8.45, 8.12], [0.0, 3.96, 7.59], [2.03, 7.38, 7.53], [0.0, 5.52, 9.46], [2.03, 8.58, 9.72], [2.02, 4.32, 9.56], [0.01, 1.45, 9.77], [2.02, 3.16, 11.69], [0.0, 8.65, 11.71], [0.0, 4.39, 11.61], [2.02, 7.19, 11.69], [0.0, 5.61, 13.67], [2.02, 0.0, 13.67], [2.02, 4.37, 13.67], [0.0, 1.47, 13.67], [2.02, 3.14, 15.69], [0.0, 0.0, 15.69], [0.0, 4.37, 15.69], [2.02, 7.28, 15.69], [0.0, 5.61, 17.72], [2.02, 0.0, 17.72], [2.02, 4.37, 17.72], [0.0, 1.47, 17.72], [2.03, 3.2, 19.75], [0.01, 8.64, 19.65], [8.08, 4.42, 19.8], [2.01, 7.17, 19.69], [8.07, 5.5, 21.97], [2.15, 8.59, 21.64], [1.99, 4.28, 21.92], [0.04, 1.45, 21.58], [2.06, 2.8, 23.73], [0.08, 8.48, 23.28], [8.06, 4.04, 23.94], [2.14, 7.44, 23.73], [6.07, 2.94, 7.77], [4.05, 8.45, 8.12], [4.04, 3.96, 7.59], [6.07, 7.38, 7.53], [4.04, 5.52, 9.46], [6.07, 8.58, 9.72], [6.06, 4.32, 9.56], [4.05, 1.45, 9.77], [6.06, 3.16, 11.69], [4.05, 8.65, 11.71], [4.04, 4.39, 11.61], [6.07, 7.19, 11.69], [4.04, 5.61, 13.67], [6.06, 0.0, 13.67], [6.06, 4.37, 13.67], [4.04, 1.47, 13.67], [6.06, 3.14, 15.69], [4.04, 0.0, 15.69], [4.04, 4.37, 15.69], [6.06, 7.28, 15.69], [4.04, 5.61, 17.72], [6.06, 0.0, 17.72], [6.06, 4.37, 17.72], [4.04, 1.47, 17.72], [6.05, 3.18, 19.73], [4.04, 8.6, 19.59], [4.04, 4.44, 19.8], [6.08, 7.17, 19.67], [4.06, 5.49, 22.01], [5.97, 8.65, 21.56], [6.08, 4.24, 21.86], [4.01, 1.42, 21.52], [5.98, 2.55, 23.52], [4.1, 8.2, 24.99], [4.05, 3.89, 23.75], [6.05, 7.51, 23.66], [0.17, 0.73, 46.94], [4.35, 1.04, 48.47], [5.58, 3.98, 47.7], [6.3, 8.14, 47.83], [2.27, 8.31, 47.66], [2.74, 4.14, 47.76], [5.99, 1.72, 46.43], [6.08, 6.07, 46.16], [2.21, 6.13, 46.23], [2.22, 2.01, 46.29], [0.17, 6.11, 44.7], [4.08, 6.27, 44.54], [4.17, 1.75, 44.6], [8.05, 1.95, 44.7], [0.11, 4.02, 43.2], [4.15, 4.02, 43.2], [4.15, 8.39, 43.2], [0.1, 8.39, 43.2], [6.12, 8.35, 41.6], [6.21, 4.07, 41.6], [2.08, 3.97, 41.6], [2.17, 8.44, 41.6], [6.17, 6.21, 40.2], [6.17, 1.84, 40.2], [2.13, 1.83, 40.2], [2.13, 6.21, 40.2], [0.15, 1.79, 38.62], [4.11, 1.88, 38.62], [4.19, 6.16, 38.62], [0.06, 6.25, 38.62], [0.11, 8.39, 37.18], [4.15, 8.39, 37.17], [4.15, 4.02, 37.18], [0.1, 4.02, 37.17], [6.12, 3.97, 35.58], [6.21, 8.44, 35.58], [2.08, 8.35, 35.58], [2.17, 4.07, 35.58], [6.17, 1.83, 34.18], [6.17, 6.21, 34.18], [2.13, 6.21, 34.18], [2.13, 1.84, 34.18], [0.15, 6.16, 32.6], [4.11, 6.25, 32.6], [4.19, 1.79, 32.6], [0.06, 1.88, 32.6], [0.11, 4.02, 31.15], [4.15, 4.02, 31.15], [4.15, 8.39, 31.15], [0.1, 8.39, 31.15], [6.11, 8.37, 29.6], [6.22, 4.03, 29.56], [2.07, 3.89, 29.57], [2.17, 8.44, 29.56], [6.23, 6.22, 28.25], [6.14, 1.79, 28.1], [2.17, 1.8, 28.05], [2.11, 6.12, 28.22], [0.13, 1.92, 26.49], [4.15, 1.65, 26.4], [4.2, 6.33, 26.75], [0.09, 6.5, 26.66], [4.79, 4.16, 25.67], [7.24, 4.33, 25.62]], "relaxed_positions_A": [[2.02, 2.94, 7.77], [0.01, 8.45, 8.12], [0.0, 3.96, 7.59], [2.03, 7.38, 7.53], [0.0, 5.52, 9.46], [2.03, 8.58, 9.72], [2.02, 4.32, 9.56], [0.01, 1.45, 9.77], [2.02, 3.16, 11.69], [0.0, 8.65, 11.71], [0.0, 4.39, 11.61], [2.02, 7.19, 11.69], [0.0, 5.61, 13.67], [2.02, 0.0, 13.67], [2.02, 4.37, 13.67], [0.0, 1.47, 13.67], [2.02, 3.14, 15.69], [0.0, 0.0, 15.69], [0.0, 4.37, 15.69], [2.02, 7.28, 15.69], [0.0, 5.61, 17.72], [2.02, 0.0, 17.72], [2.02, 4.37, 17.72], [0.0, 1.47, 17.72], [2.03, 3.18, 19.75], [0.0, 8.65, 19.65], [8.08, 4.4, 19.8], [2.0, 7.19, 19.7], [8.06, 5.5, 21.95], [2.11, 8.61, 21.65], [1.99, 4.28, 21.92], [0.04, 1.45, 21.61], [2.05, 2.88, 23.77], [0.11, 8.52, 23.33], [8.03, 4.05, 23.96], [2.15, 7.43, 23.75], [6.07, 2.94, 7.77], [4.05, 8.45, 8.12], [4.04, 3.96, 7.59], [6.07, 7.38, 7.53], [4.04, 5.52, 9.46], [6.07, 8.58, 9.72], [6.06, 4.32, 9.56], [4.05, 1.45, 9.77], [6.06, 3.16, 11.69], [4.05, 8.65, 11.71], [4.04, 4.39, 11.61], [6.07, 7.19, 11.69], [4.04, 5.61, 13.67], [6.06, 0.0, 13.67], [6.06, 4.37, 13.67], [4.04, 1.47, 13.67], [6.06, 3.14, 15.69], [4.04, 0.0, 15.69], [4.04, 4.37, 15.69], [6.06, 7.28, 15.69], [4.04, 5.61, 17.72], [6.06, 0.0, 17.72], [6.06, 4.37, 17.72], [4.04, 1.47, 17.72], [6.05, 3.16, 19.72], [4.03, 8.62, 19.63], [4.04, 4.43, 19.81], [6.08, 7.19, 19.68], [4.06, 5.5, 21.98], [5.97, 8.67, 21.55], [6.08, 4.23, 21.86], [3.99, 1.42, 21.56], [5.98, 2.55, 23.52], [4.11, 8.21, 24.98], [4.06, 3.92, 23.78], [6.06, 7.55, 23.67], [0.18, 0.78, 46.93], [4.36, 1.09, 48.46], [5.59, 4.03, 47.69], [6.31, 8.19, 47.82], [2.28, 8.36, 47.65], [2.75, 4.19, 47.75], [6.0, 1.77, 46.42], [6.09, 6.12, 46.15], [2.21, 6.18, 46.22], [2.23, 2.06, 46.28], [0.17, 6.16, 44.69], [4.09, 6.32, 44.53], [4.17, 1.8, 44.59], [8.06, 2.0, 44.69], [0.11, 4.07, 43.19], [4.15, 4.07, 43.19], [4.16, 8.44, 43.19], [0.11, 8.44, 43.19], [6.13, 8.4, 41.59], [6.22, 4.12, 41.59], [2.09, 4.03, 41.59], [2.18, 8.49, 41.59], [6.18, 6.26, 40.19], [6.18, 1.89, 40.19], [2.14, 1.88, 40.19], [2.14, 6.26, 40.19], [0.16, 1.84, 38.61], [4.11, 1.93, 38.61], [4.2, 6.21, 38.61], [0.07, 6.3, 38.61], [0.11, 8.44, 37.17], [4.15, 8.44, 37.16], [4.16, 4.07, 37.17], [0.11, 4.07, 37.16], [6.13, 4.03, 35.57], [6.22, 8.49, 35.57], [2.09, 8.4, 35.57], [2.18, 4.12, 35.57], [6.18, 1.88, 34.17], [6.18, 6.26, 34.17], [2.14, 6.26, 34.17], [2.14, 1.89, 34.17], [0.16, 6.21, 32.59], [4.11, 6.3, 32.59], [4.2, 1.84, 32.59], [0.07, 1.93, 32.59], [0.11, 4.07, 31.14], [4.15, 4.07, 31.14], [4.16, 8.44, 31.14], [0.11, 8.44, 31.14], [6.11, 8.4, 29.6], [6.24, 4.07, 29.53], [2.08, 3.92, 29.55], [2.19, 8.47, 29.54], [6.25, 6.28, 28.26], [6.15, 1.8, 28.07], [2.17, 1.83, 28.05], [2.13, 6.16, 28.2], [0.14, 1.83, 26.46], [4.14, 1.67, 26.4], [4.23, 6.33, 26.74], [0.1, 6.49, 26.65], [4.79, 4.17, 25.66], [7.24, 4.28, 25.67]], "largest_force_eV_per_A": 0.025}, "notes_on_the_results": {"known_limit": "Our DFT code often warns that a k-mesh, which is shifted off Γ, lacks the crystal's symmetry. For 107 bulk crystals with that warning, the HSE06 gaps were within 0.1 eV of VASP's. Its effect on the slabs is untested. ", "warnings": ["The slab of Cu₂ZnGeTe₄ carries a field, by which its levels are put 0.18 eV higher at the interface than in its middle. The values are less sure for that.", "Cu₂ZnGeTe₄'s bare levels, and so the dipole, are those of its partly filled plane, and may be far from a real surface's. So may the line-up, where the crystals hardly bond.", "The joined cell has next to no gap in r²SCAN, so the offsets depend on how the states there are filled.", "The joined cell has rearranged, moving an atom of Cu in LaCuOSe by 1.3 Å, and another search could end elsewhere.", "The crystals have begun to react or mix, and the values include that. These atoms have lost at least half of their shortest bonds to their own crystal, and are bonded to the other: 1 Cu of LaCuOSe (from Cu to Te).", "Alone, the slab of Cu₂ZnGeTe₄ has rearranged, moving an atom of Ge by 1.8 Å. Its bare levels are that slab's, and the work is measured against it."]}, "run_times": ["structure search with the learned potential PET-MAD and D3 (136 atoms): 385 s on 16 vCPUs (AMD EPYC).", "r²SCAN+rVV10 potentials and edges of a bulk crystal in our DFT code, 2 runs (8 atoms): 5 to 10 s each on 16 vCPUs (AMD EPYC).", "HSE06 band edges of a bulk crystal in our DFT code, 2 runs (8 atoms): 14 to 16 s each on 16 vCPUs (AMD EPYC, Intel Xeon).", "r²SCAN+rVV10 relaxation of a slab in our DFT code, 3 runs (64 to 136 atoms): 80 to 690 s each on 16 vCPUs (AMD EPYC, Intel Xeon).", "r²SCAN+rVV10 single point of a slab in our DFT code (136 atoms): 596 s on 60 vCPUs (AMD EPYC).", "r²SCAN+rVV10 single point of a slab in our DFT code, 2 runs (64 to 72 atoms): 50 to 211 s each on 16 vCPUs (AMD EPYC, Intel Xeon).", "r²SCAN+rVV10 single point of a slab in our DFT code, with no result as it stopped with an error, 2 runs: 1,419 to 1,427 s each on 16 vCPUs (AMD EPYC)."]}